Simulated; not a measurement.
{"property": "ideal tensile strength", "host": "Ge3N4", "host_structure": "β-Si3N4-type", "load": "tension along [2 -1 -1 0]", "series": ["Ideal strengths of β-Si3N4-type Ge3N4", "The ideal strength of β-Si3N4-type crystals in tension along [2 -1 -1 0]"], "definition": "The crystal is stretched along [2 -1 -1 0], which is z, with its atoms and the other five stresses relaxed. The x axis is along [0 0 0 1]. The ideal strength is the first peak of the true stress against the engineering strain, along a path that keeps the cell's periodicity and the symmetry that the load leaves. It is an upper bound for a crystal with no defects, and real ones usually fail far below it.", "method": "r²SCAN, PBEsol and RPBE each relaxed the crystal and followed its own path, in VASP 6.6.1 (a patched build), in a cell of 14 atoms with 120 k-points and Gaussian smearing of 0.07 eV. All values are from plane waves to 600 eV and the PAW datasets Ge_d_GW and N_GW_new. Stresses were corrected for the basis's Pulay stress. An optimiser of ours relaxed whatever the load's symmetry leaves free, until what was left should change the stress by about 1% or 0.02 GPa, though a point, even the peak, can be some 6% high where the crystal is about to give way. The highest point was then nudged, within that symmetry, and relaxed again more tightly. A fall of under 2% or 0.03 GPa isn't counted as a peak. The peak is the highest calculated point, so its strain can be off by half a step, and its stress can be about 2% low. HSE06 is a single point at r²SCAN's peak, on 20 k-points. Its stress is the slope of its energy along that path, with r²SCAN's change to the finer mesh added, so it only estimates its own peak. The runs had no spin, and at the highest stress a start from parallel moments found no lower state. r²SCAN's path was tested near its highest stress, and further back if it was unstable there. The test took the phonons by finite displacements (Phonopy), at the 2 wavevectors of a supercell of 28 atoms with 24 k-points, and long waves in every direction from the elastic constants under that stress. It misses instabilities at other wavevectors, and any that has healed by that strain. Wavevectors are in the conventional cell's reciprocal vectors. Gaps are those on the k-mesh. There is no spin–orbit coupling, zero-point motion or temperature.", "known_errors": "On the cases calculated so far, the main method missed its check against published measurements, most of them taken from abstracts or at second hand: the limit in tension should be at least the strength of the best whiskers, nanowires and sheets, and was 2.4 times that at the median of 31 axes. But it was over 10% below in 5, mostly fcc metals along [1 1 0], whose measurements are themselves doubtful. Over all, the order was right in 84% of the pairs whose measurements differ by over 30%. In a sample of cases, a finer k-mesh with less smearing moved most peaks by under 1%, but several metals' by up to 7%. Where a curve pauses, the mesh can also decide whether that pause counts as the first peak, and so change the value severalfold. Single points in a second code, our DFT code, on the same structures gave most peak stresses within 2%, and all over 1 GPa within 6%. Where PBEsol's peak was estimated in the same way as HSE06's, as a test, it missed that functional's own by 1% at the median, but by over 10% in a few cases.", "peak_stress_GPa": {"r2SCAN": 38.6, "PBEsol": 33.5, "RPBE": 31.3, "HSE06": 41.6}, "agreement": "The methods span 10.3 GPa, or 28% of their mean size.", "strain_at_the_peak_percent": {"r2SCAN": 19.4, "PBEsol": 16.9, "RPBE": 18.8}, "how_the_path_ends": {"r2SCAN": "The stress falls steeply or the crystal gives way between the peak and a strain of 19.7%.", "PBEsol": "The stress falls steeply or the crystal gives way between the peak and a strain of 17.2%.", "RPBE": "The stress falls steeply or the crystal gives way between the peak and a strain of 19.1%."}, "earlier_instability": "In r²SCAN no tested phonon or long wave is clearly unstable at a strain of 17.5%, where the stress is 96% of its highest.", "peak_stress_over_modulus_under_this_load_r2SCAN": 0.182, "unstrained_crystal": {"space_group": "P6_3/m (176)", "conventional_cell_to_which_the_indices_refer": {"r2SCAN": {"a_ang": 8.057, "c_ang": 3.087, "gamma": 120.0}, "PBEsol": {"a_ang": 8.053, "c_ang": 3.083, "gamma": 120.0}, "RPBE": {"a_ang": 8.175, "c_ang": 3.131, "gamma": 120.0}}, "modulus_under_this_load_from_the_elastic_constants_r2SCAN_GPa": 212, "the_same_from_a_parabola_through_the_path's_first_three_points_r2SCAN_GPa": 186, "structure_r2SCAN": {"cell_ang": [[0.0, 0.0, 8.057], [0.0, -6.978, -4.029], [3.087, 0.0, 0.0]], "atoms_ang": ["Ge 0.772 -5.331 -1.706", "Ge 0.772 -2.835 0.265", "Ge 0.772 -5.790 1.441", "Ge 2.316 -1.647 5.734", "Ge 2.316 -4.143 3.764", "Ge 2.316 -1.188 2.588", "N 0.772 -0.188 2.553", "N 0.772 -2.118 6.618", "N 0.772 -4.673 2.914", "N 2.316 -6.790 1.475", "N 2.316 -4.860 -2.590", "N 2.316 -2.305 1.114", "N 0.772 -4.652 0.000", "N 2.316 -2.326 4.029"]}}, "path_r2SCAN": {"columns": ["strain_percent", "stress_GPa", "energy_meV_per_atom", "volume_change_percent", "strain_along_x_percent", "strain_along_y_percent", "the_Ge–N_bond_that_stretches_most_ang", "gap_eV"], "rows": ["0.0 | 0.0 | 0.0 | 0.0 | 0.0 | 0.0 | 1.849 | 2.56", "1.0 | 2.04 | 0.7 | 0.4 | -0.1 | -0.5 | 1.853 | 2.5", "2.5 | 5.75 | 5.3 | 1.0 | -0.3 | -1.2 | 1.861 | 2.38", "5.0 | 11.7 | 21.7 | 2.1 | -0.5 | -2.3 | 1.878 | 2.13", "7.5 | 17.7 | 49.3 | 3.0 | -0.7 | -3.5 | 1.9 | 1.82", "10.0 | 23.6 | 87.5 | 4.0 | -0.9 | -4.6 | 1.926 | 1.48", "12.5 | 28.9 | 135.2 | 5.1 | -1.0 | -5.6 | 1.957 | 1.11", "15.0 | 33.6 | 191.4 | 6.2 | -1.1 | -6.6 | 1.994 | 0.74", "17.5 | 37.1 | 254.4 | 7.3 | -1.2 | -7.7 | 2.043 | 0.4", "18.8 | 38.4 | 287.6 | 7.7 | -1.2 | -8.2 | 2.069 | 0.24", "19.4 | 38.6 | 304.6 | 7.7 | -1.1 | -8.7 | 2.079 | 0.18"]}, "tests_of_stability_r2SCAN": {"columns": ["strain_percent", "lowest_phonon", "stiffness_of_the_softest_long_wave_GPa"], "rows": ["17.5 | 2.84 THz at Γ | 36.4"]}, "path_PBEsol_strain_percent_and_stress_GPa": "0.0 0.01; 1.0 2.1; 2.5 5.44; 5.0 11.0; 7.5 16.7; 10.0 22.1; 12.5 27.1; 15.0 31.4; 16.2 33.2; 16.9 33.5; 17.2 27.6", "path_RPBE_strain_percent_and_stress_GPa": "0.0 0.03; 1.0 2.06; 2.5 5.15; 5.0 10.4; 7.5 15.5; 10.0 20.4; 12.5 24.7; 15.0 28.2; 17.5 30.8; 18.8 31.3", "at_the_highest_stress_r2SCAN": {"space_group": "P2_1/m (11)", "stresses_xx_yy_zz_yz_xz_xy_GPa_tension_positive": [-0.01, -0.03, 38.6, -0.01, 0.0, 0.0], "bonds_in_the_cell_with_their_lengths_unstrained_and_here_ang": ["2 Ge–N: 1.85 to 2.08", "2 Ge–N: 1.85 to 2.07", "2 Ge–N: 1.84 to 1.97", "2 Ge–N: 1.84 to 1.95", "4 Ge–N: 1.84 to 1.90", "4 Ge–N: 1.84 to 1.89", "2 Ge–N: 1.85 to 1.88", "2 Ge–N: 1.84 to 1.84", "4 Ge–N: 1.84 to 1.82"], "structure": {"cell_ang": [[0.0, 0.0, 9.619], [0.0, -6.368, -4.803], [3.053, 0.0, 0.0]], "atoms_ang": ["Ge 0.763 -4.710 -1.910", "Ge 0.763 -2.308 0.227", "Ge 0.763 -5.192 1.607", "Ge 2.289 -1.658 6.725", "Ge 2.289 -4.060 4.589", "Ge 2.289 -1.176 3.209", "N 0.763 -0.188 3.251", "N 0.763 -1.985 7.804", "N 0.763 -4.535 3.580", "N 2.289 -6.180 1.565", "N 2.289 -4.383 -2.988", "N 2.289 -1.833 1.236", "N 0.763 -4.128 -0.033", "N 2.289 -2.240 4.848"]}}, "gaps_there_on_HSE06's_mesh_eV": {"HSE06": 1.07, "r2SCAN": 0.18}, "run_times": ["r²SCAN relaxation of the crystal, in VASP (14 atoms): 576 s on 32 vCPUs (AMD EPYC).", "r²SCAN relaxations along the path, in VASP, 4 runs (14 atoms): 1,294 to 2,030 s each on 32 vCPUs (AMD EPYC, Intel Xeon).", "r²SCAN single point at the peak, and a trial of moments, in VASP (14 atoms): 317 s on 32 vCPUs (AMD EPYC).", "HSE06 single point at the peak, in VASP (14 atoms): 1,942 s on 32 vCPUs (AMD EPYC).", "r²SCAN single point at the peak, in VASP (14 atoms): 44 s on 32 vCPUs (Intel Xeon).", "r²SCAN phonons and stiffness of the unstrained crystal, in VASP (28 atoms): 2,872 s on 32 vCPUs (AMD EPYC).", "r²SCAN phonons and stiffness of the strained crystal, in VASP (28 atoms): 8,088 s on 32 vCPUs (AMD EPYC).", "PBEsol relaxation of the crystal, in VASP (14 atoms): 115 s on 32 vCPUs (AMD EPYC).", "PBEsol relaxations along the path, in VASP, 2 runs (14 atoms): 224 to 1,556 s each on 32 vCPUs (AMD EPYC, Intel Xeon).", "RPBE relaxation of the crystal, in VASP (14 atoms): 133 s on 32 vCPUs (AMD EPYC).", "RPBE relaxations along the path, in VASP, 3 runs (14 atoms): 208 to 1,584 s each on 32 vCPUs (AMD EPYC, Intel Xeon)."]}